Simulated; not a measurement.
{"property": "energy of slip along a plane", "host": "Mo", "host_structure": "bcc", "slip": "slip by 1/2[1 -1 1] on (1 1 0)", "condition": "+2% of biaxial strain", "series": ["The slip by 1/2[1 -1 1] on (1 1 0) in bcc Mo, by biaxial strain"], "definition": "It's the generalised stacking-fault energy: the excess over the perfect crystal, for each unit of area, as the crystal above a plane slips on that below. Its highest value is the unstable fault energy, and isn't a dislocation's Peierls barrier. On the straight path the atoms and the cell relax only along the normal. Its second half mirrors its first. No atom relaxes along the vector, and the plane keeps its smallest cell, so a lower route may exist. The strain lies in the fault's plane, and the crystal is free along the normal.", "method": "r²SCAN, with plane waves and PAW, in a leaning periodic cell of 10 atoms with no vacuum, and one slip plane in its 22 Å. The learned potential PET-MAD mapped 121 shifts, up to 1.0 Å to either side of the straight path, in the unstrained neutral crystal. It found no route over 4% lower, and r²SCAN's top fell by under 2% when it was shaken and freed sideways. The plane waves faded out smoothly about a cutoff of 450 eV, with Gaussian smearing of 0.2 eV, and energies are taken to zero width. It was relaxed on 17×17×2 (generalised) k-points, and its energy is on 31×31×4 (generalised). The DFT code's search for lower electronic states ran on each final structure, and included magnetic ones. PBEsol, RPBE and LDA repeated the highest points as single points on r²SCAN's structures, at 300, 300 and 300 eV. The structures were scaled by 0.993 for PBEsol, 1.008 for RPBE and 0.988 for LDA, which brings the pure host to that functional's own volume. There is no spin–orbit coupling, and no vibration or temperature. Neighbours are listed out to 3.33 Å, or to 1.22 times the nearest one's distance if that is more.", "known_errors": "The energy of slip hasn't been checked against measurements. Cells half as long again moved six curves' tops by 0.3% on average. A search on a wider grid, with about four times the points, found no lower unbroken path for any of 20 curves drawn at random. The effect of strain or of carriers hasn't been checked against measurements.", "geometry_r2SCAN": {"vector_in_the_printed_cells_ang": [0.928, -2.624, 0.0], "its_length_ang": 2.783, "gap_between_the_atomic_planes_ang": 2.189}, "straight_path": {"highest_energy_mJ_per_m2": {"r2SCAN": 1576, "PBEsol": 1510, "RPBE": 1388, "LDA": 1518}, "agreement": "The methods agree on the sign. They span 188, or 13% of their mean size.", "its_share_of_the_vector": 0.5, "steepest_slope_r2SCAN_GPa": 19.45, "curve_r2SCAN": {"share_of_the_vector": [0.1, 0.2, 0.3, 0.4, 0.5], "energy_mJ_per_m2": [244, 760, 1218, 1491, 1576], "restoring_stress_GPa": [15.86, 18.76, 13.24, 6.22, 0.0], "expansion_along_the_normal_ang": [0.02, 0.08, 0.13, 0.15, 0.16], "shortest_distance_across_the_plane_ang": ["Mo–Mo 2.66", "Mo–Mo 2.68", "Mo–Mo 2.70", "Mo–Mo 2.73", "Mo–Mo 2.76"]}, "at_the_highest_point_r2SCAN": {"on_the_coarser_mesh_mJ_per_m2": 1589, "nearest_inequivalent_atoms": [{"element": "Mo", "height_ang": -3.36, "neighbours_ang": "2 Mo at 2.700, 2 Mo at 2.711, 4 Mo at 2.783, 2 Mo at 3.142, 2 Mo at 3.151, 2 Mo at 3.214", "bader_charge_e": 0.0}, {"element": "Mo", "height_ang": -1.19, "neighbours_ang": "2 Mo at 2.700, 2 Mo at 2.764, 4 Mo at 2.783, 2 Mo at 3.142, 2 Mo at 3.214", "bader_charge_e": 0.0}], "cell_ang": [[2.783, 0.0, 0.0], [-0.928, 2.624, 0.0], [0.464, -1.312, 22.041]], "atoms_ang": ["Mo 0.928 1.312 1.019", "Mo 0.000 0.000 3.204", "Mo 0.928 1.312 5.396", "Mo 0.000 0.000 7.579", "Mo 0.928 1.312 9.749", "Mo -0.464 1.312 12.138", "Mo 1.392 0.000 14.308", "Mo -0.464 1.312 16.491", "Mo 1.392 0.000 18.682", "Mo -0.464 1.312 20.868"]}}, "perfect_crystal_r2SCAN": {"space_group": "Im-3m (229)", "unstrained_cell_to_which_the_indices_refer": {"a_ang": 3.151, "b_ang": 3.151, "c_ang": 3.151, "alpha": 90.0, "beta": 90.0, "gamma": 90.0}, "bulk_modulus_at_fixed_shape_and_sites_GPa": 272, "stress_xx_yy_zz_GPa_tension_positive": [7.9, 8.5, 0.0], "atoms": [{"element": "Mo", "neighbours_ang": "4 Mo at 2.715, 4 Mo at 2.783, 4 Mo at 3.155, 2 Mo at 3.214", "bader_charge_e": 0.0}]}, "run_times": ["r²SCAN relaxation of the perfect crystal, in the DFT code (1 atoms): 13 s on 8 vCPUs (AMD EPYC).", "a search of paths of slip on the learned potential PET-MAD (6 atoms): 33 s on 16 vCPUs (AMD EPYC).", "r²SCAN single points of the perfect crystal, in the DFT code (10 atoms): 110 s on 8 vCPUs (AMD EPYC).", "r²SCAN relaxations and single points along a slip, in the DFT code, 2 runs (10 atoms): 399 to 1,318 s each on 16 vCPUs (AMD EPYC).", "PBEsol search for the perfect crystal's volume, in the DFT code (1 atoms): 5 s on 8 vCPUs (AMD EPYC).", "PBEsol single points on r²SCAN's structures, in the DFT code (10 atoms): 50 s on 16 vCPUs (AMD EPYC).", "RPBE search for the perfect crystal's volume, in the DFT code (1 atoms): 6 s on 8 vCPUs (AMD EPYC).", "RPBE single points on r²SCAN's structures, in the DFT code (10 atoms): 57 s on 16 vCPUs (AMD EPYC).", "LDA search for the perfect crystal's volume, in the DFT code (1 atoms): 5 s on 8 vCPUs (AMD EPYC).", "LDA single points on r²SCAN's structures, in the DFT code (10 atoms): 48 s on 16 vCPUs (AMD EPYC)."]}